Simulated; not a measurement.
{"formula": "Li3ReH8", "space_group": "Cm", "property": "band gap", "method": {"name": "HSE06, without phonons or spin–orbit coupling, but for the values that name the coupling", "program": "dft", "known_error": "In our tests on 150 semiconductors to which it gave 1 to 4 eV, HSE06 missed the measured gap by 0.3 eV on average, and was up to about 1 eV too narrow in ionic ones."}, "notes": ["HSE06's band edges were sought on its k-mesh, at points where the ground state's bands lie at or near their edges, and where its own levels pointed to a narrower gap. So a place that symmetry doesn't fix is usually taken from those bands, and is only rough.", "The change that spin–orbit coupling makes to the gap is from HSE06 made self-consistent with it.", "In our tests on 16 gaps under 4 eV, HSE06 with the coupling was 0.2 eV narrower than measured on average, and it can be 1 eV narrower in an ionic crystal.", "Coordinates of k are in the reciprocal axes of the conventional cell."], "values": {"band_gap_eV": 3.41, "gap_type": "indirect, but nearly direct", "valence_top_at": "zone-boundary point k = (0, 1, 0)", "conduction_bottom_at": "near k = (0.78, 0, −0.72)", "least_direct_gap_eV": 3.44, "least_direct_gap_at": "zone-boundary point k = (0, 1, 0)", "band_gap_with_spin_orbit_eV": 3.36, "gap_type_with_spin_orbit": "indirect", "least_direct_gap_with_spin_orbit_eV": 3.47}, "structure": {"cell": {"a": 7.961, "b": 6.481, "c": 4.883, "beta": 128.23}, "sites": [["Li", "2a", 0, 0, 0], ["Li", "4b", 0.0327, 0.289, 0.5349], ["Re", "2a", 0.7053, 0, 0.2014], ["H", "2a", 0.4626, 0, 0.8045], ["H", "2a", 0.4941, 0, 0.2103], ["H", "2a", 0.7312, 0, 0.8876], ["H", "2a", 0.9782, 0, 0.4035], ["H", "4b", 0.1857, 0.2443, 0.0858], ["H", "4b", 0.2979, 0.3437, 0.5465]], "relaxed_in": "r²SCAN", "starting_structure": "a guess, made by putting other elements into another crystal's structure, and relaxing or resizing it with learned potentials"}, "ground_state": {"method": "r²SCAN", "program": "dft", "energy_above_hull_meV_per_atom": 0, "band_gap_eV": 2.6, "band_gap_with_spin_orbit_eV": 2.55, "magnetic_order": "none"}, "run_times": {"this_property": ["HSE06 single point with band energies, 2 runs (12 atoms): 9 s (45 k-points, bands at 3 k-points) and 11 s (100 k-points, bands at 5 k-points) on 16 vCPUs (Intel Xeon).", "HSE06+SOC single point with band energies (12 atoms, 45 k-points, bands at 3 k-points): 32 s on 16 vCPUs (Intel Xeon).", "Together these used 14 vCPU-minutes."]}}